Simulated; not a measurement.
{"formula": "MgRuSi2", "space_group": "Cmcm", "property": "plasma frequency and Fermi velocity", "method": {"name": "r²SCAN", "program": "The DFT code and BoltzTraP2 26.3.1", "known_error": "In our tests on 28 metals, its plasma frequencies missed the measured ones by 13% in the median and were mostly too high, most of all in the magnets Fe and FeSn, at 1.7 and 2.6 times the measured."}, "notes": ["BoltzTraP2 interpolated the bands from 306 irreducible k-points. The sums over the Fermi surface are at 300 K, without spin–orbit coupling. The plasma frequency is Drude's, unscreened. All electrons are taken to have one mean free path λ, which isn't calculated. Correlations that make electrons heavier are left out."], "values": {"plasma_frequency_eV": 2.19, "rms_fermi_velocity_1e5_m_per_s": 4.1, "resistivity_times_mean_free_path_1e-16_ohm_m2": 51.1, "lowest_plasma_frequency_eV": 2.03, "highest_plasma_frequency_eV": 2.37, "resistivity_times_mean_free_path_along_best_axis_1e-16_ohm_m2": 46.7, "resistivity_times_mean_free_path_along_worst_axis_1e-16_ohm_m2": 62.1}, "structure": {"cell": {"a": 3.131, "b": 9.547, "c": 7.771}, "sites": [["Mg", "4c", 0, 0.046, 0.25], ["Ru", "4c", 0, 0.7742, 0.25], ["Si", "8f", 0, 0.3633, 0.03]], "relaxed_in": "r²SCAN", "starting_structure": "a guess, made by putting other elements into a known structure and scaling its cell"}, "ground_state": {"method": "r²SCAN", "program": "dft", "energy_above_hull_meV_per_atom": 55, "magnetic_order": "none"}, "notes_on_the_results": {"notes": ["The plasma frequency is 2.37 eV along c, 2.16 along b and 2.03 along a, with a root mean square of 2.19. On their own k-mesh, these sums have 0.16 states per eV and atom at the Fermi level.", "The resistivity times λ is 46.7 × 10⁻¹⁶ Ω m² along a, 47.2 along c and 62.1 along b, with a harmonic mean of 51.1."]}, "run_times": {"this_property": ["r²SCAN single point with band energies (8 atoms, 432 k-points, bands at 120 k-points): 16 s on 4 vCPUs (AMD EPYC).", "r²SCAN single point with band energies, 2 runs (8 atoms, 432 k-points): 7 s (bands at 306 k-points) and 8 s (bands at 320 k-points) on 16 vCPUs (AMD EPYC).", "BoltzTraP2, band interpolation and Boltzmann transport, 2 runs (8 atoms, 3 bands): 7 s (120 irreducible k-points) and 8 s (306 irreducible k-points) on 4 vCPUs (AMD EPYC).", "Together these used 6.1 vCPU-minutes."]}}